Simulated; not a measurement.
{"title": "Diffusion of Cr through hexagonal VN, as an interstitial", "series": ["Cr in conducting nitrides, between the sites", "Guests in hexagonal VN, between the sites"], "method": "Plane-wave PAW DFT in our DFT code, in a neutral periodic cell of the ideal crystal, of fixed size, at 0 K, with no zero-point energy or spin–orbit coupling. The learned potential PET-OMat-S 1.0 proposed starting structures, and gives none of the values. r²SCAN relaxed them with quicker settings: a 2×2×2 k-mesh, a smearing of 0.2 eV, coarser grids, larger cores for a host's late metals, and plane waves that fade out around 390 eV. r²SCAN's energies are single points at those structures, on a 6×6×6 mesh (interpolated from a coarser one) with that cutoff at 510 eV and a search for lower electronic and magnetic states, and are extrapolated from a smearing of 0.1 eV to none. PBEsol, RPBE and optB86b-vdW gave single points on the coarse mesh, with spin only where r²SCAN has moments and with those structures stretched to each one's own lattice, and take r²SCAN's correction for the mesh.", "search": "The potential found 15 forms and tried 73 paths between them. r²SCAN then made 22 relaxations, screened the saddles that could matter by single points, and made 14 climbing-image elastic bands, from bent starts. No saddle's vibrations were calculated. The search lets the guest push out a host atom that stays near, but adds no other defect to the ideal crystal. This is diffusion through the perfect lattice, while in a real film grain boundaries are often much faster.", "definitions": "The migration barrier is the highest saddle of the lowest path found on which the guest can travel without end, over the defect's lowest form. The highest saddle over the guest's own element is the solution energy plus the barrier. The guest comes from body-centred cubic Cr, begun antiferromagnetic, whose atoms' moments, in μB, are 2.5 in r²SCAN, 0.0 in PBEsol, 1.4 in RPBE and 0.8 in optB86b-vdW. A relaxation volume is by how much the defect would swell the crystal at a fixed shape (which the bulk modulus also assumes), and directions are on the conventional cell's three axes.", "known_errors": "Interstitials' barriers in compounds haven't been checked against measurements. In tests, a final mesh 1.6 times as dense moved 9 barriers by 0.01 eV on average (0.4% of their size, and 0.03 eV at most), and 21 vacancies' formation energies by 0.03 eV on average (1.4% of their size, and 0.13 eV at most). Cells of twice the size moved 14 barriers by 0.09 eV on average (3.0% of their size, and 0.39 eV at most), and 12 vacancies' formation energies by 0.07 eV on average (2.3% of their size, and 0.29 eV at most). VASP in our DFT code's place moved 7 barriers by 0.01 eV on average (0.3% of their size, and 0.02 eV at most), and 4 vacancies' formation energies by 0.01 eV on average (0.3% of their size, and 0.02 eV at most). The search can miss a lower path or form. Of 53 routes that a test searched again, twice as hard and with other potentials, 4 ended with a saddle or a resting form over 0.1 eV lower, and 2 with one that much higher, by up to 23% of the barrier. ", "host": {"name": "hexagonal VN", "structure": "WC type", "space_group": "P-6m2 (187)", "r²SCAN lattice constants, Å": [2.728, 2.728, 2.633], "r²SCAN bulk modulus, GPa": 359, "supercell": "128 sites, at least 10.53 Å from their images", "formation energy, eV per atom": {"r²SCAN": -1.35, "PBEsol": -1.38, "RPBE": -0.97, "optB86b-vdW": -1.37}, "r²SCAN mean Bader charges, e": {"V": 1.49, "N": -1.49}, "r²SCAN chemical potentials, in eV from the pure elements'": {"V-rich": {"V": 0.0, "N": -2.71}, "N-rich": {"V": -2.71, "N": 0.0}}}, "values": {"migration barrier, eV": {"r²SCAN": 1.1, "PBEsol": 1.14, "RPBE": 1.15, "optB86b-vdW": 1.1}, "solution energy, eV": {"r²SCAN": 9.01, "PBEsol": 8.79, "RPBE": 8.32, "optB86b-vdW": 8.53}, "highest saddle over the guest's own element, eV": {"r²SCAN": 10.11, "PBEsol": 9.93, "RPBE": 9.46, "optB86b-vdW": 9.64}, "directions": "That barrier is for travel along [0 0 1] or any equivalent.", "migration barrier in all three dimensions (an upper bound), eV": {"r²SCAN": 1.64, "PBEsol": 1.72, "RPBE": 1.71, "optB86b-vdW": 1.67}, "agreement": "r²SCAN, PBEsol, RPBE and optB86b-vdW put the migration barrier from 1.10 to 1.15 eV, a spread of 5% of r²SCAN's value."}, "rates": {"about": "Each is log₁₀ of a rate in s⁻¹, as ν exp(−E/kT) with that functional's energy. ν is 6.8 THz, the frequency in a sine-shaped well of the limiting hop's r²SCAN height, length and mass. That leaves out the entropy and the number of equivalent hops, which can add two or more decades, and an error of 0.1 eV is 0.75 decades at 400 °C.", "one interstitial's passages over the highest saddle": {"100 °C": {"r²SCAN": -2.0, "PBEsol": -2.5, "RPBE": -2.7, "optB86b-vdW": -2.1}, "400 °C": {"r²SCAN": 4.6, "PBEsol": 4.3, "RPBE": 4.2, "optB86b-vdW": 4.6}, "800 °C": {"r²SCAN": 7.7, "PBEsol": 7.5, "RPBE": 7.4, "optB86b-vdW": 7.7}}}, "the lowest form, in r²SCAN": {"form": "The guest lies off the sites, 1.25 Å from the nearest.", "guest's nearest atoms' distances, Å": {"N": [1.65, 1.9, 1.9], "V": [2.12, 2.12, 2.13, 2.13]}, "guest's Bader charge, e": 0.41, "guest's Bader volume, Å³": 8.1, "guest's moment, μB": 0.0, "relaxation volume, Å³": 17.3, "atoms around the guest (x y z from it, Å)": "N 1.45 0.79 0.00; N -1.79 0.62 0.00; N -0.35 -1.87 0.00; V -0.39 1.53 1.42; V -0.39 1.53 -1.42; V 1.13 -1.11 -1.42; V 1.13 -1.11 1.42; V -1.72 -1.00 -1.34; V -1.72 -1.00 1.34; N 1.10 0.63 2.65; N 1.10 0.63 -2.65; N -0.30 3.00 0.00; N 2.46 -1.77 0.00; N -1.68 0.63 2.66; N -1.68 0.63 -2.66; N -0.28 -1.78 2.66; N -0.28 -1.78 -2.66; V 2.54 1.45 1.35; V 2.54 1.45 -1.36"}, "the highest saddle, in r²SCAN": {"on a hop in which": "the guest moves 1.46 Å", "guest's nearest atoms' distances, Å": {"N": [1.75, 1.89, 2.16], "V": [1.76, 2.1]}, "guest's Bader charge, e": 0.81, "guest's Bader volume, Å³": 7.9, "guest's moment, μB": 0.37, "relaxation volume, Å³": 17.4, "atoms around the guest (x y z from it, Å)": "N 0.51 -0.98 -1.36; V -1.71 0.32 0.32; N 0.57 -0.84 1.59; V 2.08 0.06 0.27; N -0.90 1.61 -1.12; N -0.90 1.66 1.58; V 0.50 -2.42 0.19; V 0.51 2.42 0.22; V -0.93 -0.01 -2.45; N 1.86 1.58 -1.12; N -2.39 -0.82 -1.17; N 1.88 1.61 1.56; V -0.89 0.00 2.84; N -2.36 -0.87 1.63; V 1.84 -0.02 -2.45; V -2.28 -2.37 0.20; V 1.86 0.00 2.86; V 0.47 2.36 -2.43; V -2.32 2.53 0.20; N -0.91 -3.16 -1.11; N 3.21 -0.79 -1.13"}, "path": {"about": "Energies here are r²SCAN's with the quicker settings, over form A, which is the lowest with the final ones. These hops can be repeated without end, and each round advances the guest by 2.63 Å along [0 0 1] on average.", "forms": {"A": {"energy, eV": 0.0, "form": "The guest lies off the sites, 1.25 Å from the nearest."}, "B": {"energy, eV": 0.89, "form": "The guest lies off the sites, 0.84 Å from the nearest. Empty or shared site: V (0.8 Å from the guest). An atom of V lies off the sites, 1.69 Å from the guest."}}, "hops": [{"from": "A", "to": "B", "in which": "the guest moves 1.46 Å", "top, eV": 1.07}, {"from": "B", "to": "A", "in which": "the guest moves 1.46 Å", "top, eV": 1.07}]}, "run_times": ["r²SCAN relaxation of the perfect supercell, in our DFT code (128 atoms): 50 s on 16 vCPUs (AMD EPYC).", "r²SCAN single points at the full cutoff, on the fine mesh with a search for lower electronic states, and on the coarse mesh, in our DFT code (128 atoms): 379 s on 32 vCPUs (AMD EPYC).", "single points in PBEsol, RPBE, optB86b-vdW, in our DFT code (128 atoms): 97 s on 8 vCPUs (AMD EPYC).", "relaxations of a reference crystal or molecule in each functional, in our DFT code, 8 runs (1 to 2 atoms): 8 to 26 s each on 8 vCPUs (AMD EPYC).", "a search for forms and paths with the learned potential PET-OMat-S 1.0, which only proposes structures (129 atoms): 4,275 s on 8 vCPUs (AMD EPYC).", "a stretch of the search for the lowest path, which is many r²SCAN relaxations and elastic bands, in our DFT code (129 atoms): 1,532 s on one H100.", "r²SCAN single points at the full cutoff, on the fine mesh with a search for lower electronic states, and on the coarse mesh, in our DFT code, 3 runs (129 atoms): 31 to 42 s each on one H100.", "single points in PBEsol, RPBE, optB86b-vdW, in our DFT code (129 atoms): 43 s on one H100."]}